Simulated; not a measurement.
{"formula": "V5Rh6Si", "space_group": "Immm", "property": "plasma frequency and Fermi velocity", "method": {"name": "r²SCAN", "program": "The DFT code and BoltzTraP2 26.3.1", "known_error": "In our tests on 28 metals, its plasma frequencies missed the measured ones by 13% in the median and were mostly too high, most of all in the magnets Fe and FeSn, at 1.7 and 2.6 times the measured."}, "notes": ["BoltzTraP2 interpolated the bands from 756 irreducible k-points. The sums over the Fermi surface are at 300 K, without spin–orbit coupling. The plasma frequency is Drude's, unscreened. All electrons are taken to have one mean free path λ, which isn't calculated. Correlations that make electrons heavier are left out.", "These are the figures of the magnetic order that is given, and can change much with that order.", "The remaining notes are on the crystal's structure and ground state.", "r²SCAN can give a metal moments that are too large, or that the real one lacks, and can choose the wrong order."], "values": {"plasma_frequency_eV": 1.85, "rms_fermi_velocity_1e5_m_per_s": 2.32, "resistivity_times_mean_free_path_1e-16_ohm_m2": 38.1, "lowest_plasma_frequency_eV": 1.23, "highest_plasma_frequency_eV": 2.25, "resistivity_times_mean_free_path_along_best_axis_1e-16_ohm_m2": 24.5, "resistivity_times_mean_free_path_along_worst_axis_1e-16_ohm_m2": 85.7}, "structure": {"cell": {"a": 3.99, "b": 6.927, "c": 11.631}, "sites": [["V", "2a", 0, 0, 0], ["V", "4i", 0, 0, 0.3075], ["V", "4j", 0.5, 0, 0.1428], ["Rh", "4h", 0, 0.2095, 0.5], ["Rh", "8l", 0, 0.276, 0.1678], ["Si", "2d", 0.5, 0, 0.5]], "relaxed_in": "r²SCAN", "starting_structure": "a guess, made by putting other elements into another crystal's structure, and relaxing or resizing it with learned potentials"}, "ground_state": {"method": "r²SCAN", "program": "dft", "energy_above_hull_meV_per_atom": 0, "magnetic_order": "antiferromagnetic"}, "notes_on_the_results": {"notes": ["The plasma frequency is 2.25 eV along a, 1.93 along b and 1.23 along c, with a root mean square of 1.85. On their own k-mesh, these sums have 0.33 states per eV and atom at the Fermi level.", "The resistivity times λ is 24.5 × 10⁻¹⁶ Ω m² along a, 38.1 along b and 85.7 along c, with a harmonic mean of 38.1."]}, "run_times": {"this_property": ["r²SCAN single point with band energies, 13 runs (24 atoms, 270 k-points, spin-polarised): from 40 s (bands at 54 k-points) to 2.1 min (bands at 252 k-points) on 16 vCPUs (AMD EPYC), summing to 20 min.", "BoltzTraP2, band interpolation and Boltzmann transport, 4 runs (24 atoms, 30 bands): from 5 s (54 irreducible k-points) to 8 s (756 irreducible k-points) on 4 vCPUs (Intel Xeon), summing to 24 s.", "Together these used 5.3 vCPU-hours."]}}